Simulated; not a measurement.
{"material": "I4/mcm Mo₅Ge₃(100) on P4₂/mnm PbO₂(100)", "family": "metals on semiconductors and insulators", "design": {"substrate": "PbO2", "film": "Mo5Ge3", "fit": 1}, "method": "Our DFT code. r²SCAN+rVV10 with PAW at 480 eV and a dipole correction, on two stoichiometric slabs that meet at one interface, in vacuum. A metal's slab is about 12 Å thick, and another's about 18 to 22 Å, or less in the densest crystals. The learned potential PET-MAD, with D3, thins the strained film, relaxes each slab's far face, and searches the placings of a few stored endings. It moves a magnetic metal, and some other magnets, only as a whole, and those thin as a usual metal does. For up to three pairs of endings, DFT then relaxes up to 6 Å on each side of the interface, with the rest of the film rigid, and the same atoms of each slab alone. The values are those of the pair with the highest work of separation less the cost of its two cuts, which is the potential's less what the bare slabs gain in DFT. Band edges are the unstrained bulk crystals' in HSE06, plus spin–orbit shifts from r²SCAN in VASP where an element is as heavy as Cu (in a magnet, only with Se, Br, Te or I). They are lined up by the atoms' potentials in each slab's middle, and followed to the interface along any field there. Where a metal's carriers enter r²SCAN's own bands, they are read just behind the relaxed atoms. The crystals were relaxed once beforehand in VASP's r²SCAN+rVV10, and PET-MAD ranked their faces.", "check_against_measurements": {"summary": "The barriers were compared with published measurements on 249 pairs, whatever face was measured and with a pair's two barriers related by its measured gap, and were 0.45 eV off for electrons and 0.53 for holes (root mean square), with the largest misses on wide gaps. Their differences between two substrates under one metal beat predicting none, though for electrons only narrowly without the gaps of over 5 eV, but those between two metals on one substrate didn't: they were 0.44 eV off against 0.38, though 70% of those measured at 0.2 eV or more had the right sign. The works were compared with those of 62 pairs, mostly from liquid drops on ceramics or glass and then raised by 28% (the median by which the solid metals' calculated surface energies exceed their liquids' measured surface tensions), and were 0.76 J/m² too high on average, most of all on nitrides, SiC and diamond, and their differences were worse than predicting none (1.04 against 0.54 J/m²). The dipole is unchecked. Where two metals' barriers were calculated to differ by 0.65 eV or more, the measured difference was typically a third of that, so a ranking of metals is the calculation's, and may not hold in real contacts. The 25 electron barriers that were calculated at 0.6 eV or less, with 1.5 eV or more for holes, were 0.5 eV too low on average. About a fifth of the library was added after this comparison: most of its magnets, ordered alloys and semimetals, every crystal of over 24 atoms, and those with Pr, Nd or a noble gas. Eleven electron barriers with those metals, seven of them Cr's, were then 0.77 eV off, or 0.43 without Cr on BN, which was 2.2 eV too low. Three more were stopped unfinished.", "properties": {"electron barrier": {"bar": "missed, with an error in a change of substrate of 0.63 eV, against a bar of 0.40 and 1.31 for predicting no change", "least_change_taken_as_resolved": "0.65 eV"}, "hole barrier": {"bar": "missed, with an error in a change of substrate of 0.80 eV, against a bar of 0.40 and 1.71 for predicting no change", "least_change_taken_as_resolved": "0.8 eV"}}, "failed": {"a barrier's change between two metals on one substrate": "an error of 0.44 eV, against a bar of 0.40 and 0.38 for predicting no change", "work of separation": "an error in a change of 1.04 J/m², against a bar of 0.45 and 0.54 for predicting no change"}}, "known_limit": "Against measurements of liquid metals on crystals with a gap, this method's works of separation did worse than predicting no change. They are those of ideal, clean faces, and can be many times the measured ones, above all on diamond, SiC and nitrides.", "no_result": "PbO₂ has no gap in HSE06 with spin–orbit coupling.", "run_times": ["r²SCAN+rVV10 potentials and edges of a bulk crystal in our DFT code (6 atoms): 19 s on 16 vCPUs (Intel Xeon).", "HSE06 band edges of a bulk crystal in our DFT code (6 atoms): 9 s on 16 vCPUs (AMD EPYC).", "structure search with the learned potential PET-MAD and D3 (129 atoms): 337 s on 16 vCPUs (AMD EPYC)."]}